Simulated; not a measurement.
{"material": "Cmcm NbB(010) on F-43m SiGe(110)", "family": "metals on semiconductors and insulators", "design": {"substrate": "SiGe", "film": "NbB", "fit": 1}, "method": "One abrupt interface between two stoichiometric slabs in vacuum, at 0 K, with the film strained to the substrate. Each crystal was relaxed beforehand in r²SCAN+rVV10 in VASP. The learned potential PET-MAD ranked its faces and endings, and with D3 chose the arrangement, and but for a ferromagnet set the film's thinning and inner displacements and each slab's far face, which DFT holds as they are. r²SCAN+rVV10 in our DFT code (PAW, 480 eV, dipole correction) relaxed up to 6 Å on each side of the interface, and the same atoms of each slab alone, for up to three pairs of endings. The values are those of the pair with the highest work of separation less what its two cuts cost in the potential. Band edges are those of the unstrained bulk crystals in HSE06, plus any spin–orbit shift from r²SCAN in VASP, lined up by the atoms' potentials in each slab's middle, and followed to the interface along any field there.", "check_against_measurements": {"summary": "The barriers were compared with published measurements on 249 pairs, whatever face was measured and with a pair's two barriers related by its measured gap, and were 0.45 eV off for electrons and 0.53 for holes (root mean square), with the largest misses on wide gaps. Their differences between two substrates under one metal beat predicting none, though for electrons only narrowly without the gaps of over 5 eV, but those between two metals on one substrate didn't: they were 0.44 eV off against 0.38, though 70% of those measured at 0.2 eV or more had the right sign. The works were compared with those of 62 pairs, mostly from liquid drops on ceramics or glass and then raised by 28% (the median by which the solid metals' calculated surface energies exceed their liquids' measured surface tensions), and were 0.76 J/m² too high on average, most of all on nitrides, SiC and diamond, and their differences were worse than predicting none (1.04 against 0.54 J/m²). The dipole is unchecked. Where two metals' barriers were calculated to differ by 0.65 eV or more, the measured difference was typically a third of that, so a ranking of metals is the calculation's, and may not hold in real contacts. The 25 electron barriers that were calculated at 0.6 eV or less, with 1.5 eV or more for holes, were 0.5 eV too low on average. About a fifth of the library was added after this comparison: most of its magnets, ordered alloys and semimetals, every crystal of over 24 atoms, and those with Pr, Nd or a noble gas. Eleven electron barriers with those metals, seven of them Cr's, were then 0.77 eV off, or 0.43 without Cr on BN, which was 2.2 eV too low. Three more were stopped unfinished.", "properties": {"electron barrier": {"bar": "missed, with an error in a change of substrate of 0.63 eV, against a bar of 0.40 and 1.31 for predicting no change", "least_change_taken_as_resolved": "0.65 eV"}, "hole barrier": {"bar": "missed, with an error in a change of substrate of 0.80 eV, against a bar of 0.40 and 1.71 for predicting no change", "least_change_taken_as_resolved": "0.8 eV"}}, "failed": {"a barrier's change between two metals on one substrate": "an error of 0.44 eV, against a bar of 0.40 and 0.38 for predicting no change", "work of separation": "an error in a change of 1.04 J/m², against a bar of 0.45 and 0.54 for predicting no change"}}, "warnings": ["Nothing tests whether the two crystals would react, or whether this interface could be grown. Other faces, endings or oxygen contents can give very different values."], "caution": "Some of these results are doubtful; see the notes after them.", "substrate": {"formula": "SiGe", "space_group": "F-43m", "lattice_lengths_A": [5.53, 5.53, 5.53], "face": "(110)", "cells_in_the_ending": 1, "outer_planes_before_relaxing": "SiGe, SiGe at 2.0 Å", "hse06_gap_eV": 1.01, "spin_orbit_coupling_included": true, "bare_ionisation_energy_eV": 5.17, "bare_electron_affinity_eV": 4.16}, "film": {"formula": "NbB", "space_group": "Cmcm", "lattice_lengths_A": [3.292, 8.725, 3.164], "face": "(010)", "cells_in_the_ending": 1, "outer_planes_before_relaxing": "Nb, B at 0.8 Å, B at 1.8 Å, Nb at 2.5 Å", "bare_work_function_eV": 3.86}, "fit": "6 cells of NbB(010) on 3 of SiGe(110), with [100] along [1-1-2], in 64.9 Å² and 150 atoms; the film is strained by +2.9% and +0.9% in the plane and −0.7% along its normal", "values": {"electron_barrier_eV": 0.99, "hole_barrier_eV": 0.02, "work_of_separation_J_per_m2": 4.0, "shortest_distance_across_A": 2.25, "interface_dipole_eV": -1.29}, "standard_errors": {"electron_barrier_eV": 0.2, "hole_barrier_eV": 0.2}, "definitions": {"electron_barrier_eV": "The substrate's conduction edge less the Fermi level.", "hole_barrier_eV": "The Fermi level less the substrate's valence edge.", "work_of_separation_J_per_m2": "The energy to part the interface into two relaxed slabs, with the film still strained.", "shortest_distance_across_A": "The shortest distance between an atom of the substrate and one of the film.", "interface_dipole_eV": "How far joining raises the film's levels against the substrate's, from where a common vacuum level puts them.", "standard_errors": "Rough allowances for tied endings, a field in a slab or charge in r²SCAN's bands. They aren't statistical, and leave out the method's own error."}, "search": ["the learned potential PET-MAD, with D3's dispersion, relaxed 32 placings, and has a work of separation of 3.77 J/m² for this one", "SiGe ends, before relaxing and in one cell of its face, in SiGe, SiGe at 2.0 Å", "NbB ends, before relaxing and in one cell of its face, in Nb, B at 0.8 Å, B at 1.8 Å, Nb at 2.5 Å"], "other_endings": [], "bonding": "shortest distance across 2.25 Å (B–Si, the film's atom first); contacts within 1.17 times their covalent radii and 0.7 Å of both atoms' shortest: B–Si 1.5 per nm² at 2.25 Å, Nb–Si 15.4 per nm² at 2.63–2.80 Å, Nb–Ge 15.4 per nm² at 2.63–2.99 Å", "structure": {"cell_A": [[3.911, 5.53, 0.0], [-7.821, 5.53, 0.0], [0.0, 0.0, 50.4]], "symbols": "Ge Si Ge Si Ge Si Ge Si Ge Si Ge Si Ge Si Ge Si Ge Si Ge Si Ge Si Ge Si H H Ge Si Ge Si Ge Si Ge Si Ge Si Ge Si Ge Si Ge Si Ge Si Ge Si Ge Si Ge Si H H Ge Si Ge Si Ge Si Ge Si Ge Si Ge Si Ge Si Ge Si Ge Si Ge Si Ge Si Ge Si H H Nb B B Nb Nb B B Nb Nb B B Nb Nb B B Nb Nb B B Nb Nb B B Nb Nb B B Nb Nb B B Nb Nb B B Nb Nb B B Nb Nb B B Nb Nb B B Nb Nb B B Nb Nb B B Nb Nb B B Nb Nb B B Nb Nb B B Nb Nb B B Nb", "substrate_atoms": 78, "positions_from_the_learned_potential_A": [[-1.95, 8.28, 8.6], [0.01, 6.93, 8.59], [-3.9, 5.53, 10.52], [-5.86, 4.15, 10.52], [-1.95, 8.3, 12.48], [-3.91, 6.91, 12.47], [-3.91, 5.53, 14.43], [-1.96, 9.68, 14.43], [-1.96, 8.3, 16.38], [-3.91, 6.91, 16.38], [-3.91, 11.06, 18.34], [-1.96, 9.68, 18.34], [-1.96, 8.3, 20.3], [-3.91, 6.91, 20.3], [-3.91, 5.53, 22.25], [-1.96, 9.68, 22.25], [-1.96, 8.3, 24.21], [-3.91, 6.91, 24.21], [-3.95, 5.46, 26.14], [-2.0, 9.61, 26.24], [-2.05, 8.16, 28.22], [-3.98, 6.72, 28.16], [-4.3, 5.76, 30.43], [-2.33, 8.55, 30.63], [-1.95, 9.17, 7.35], [0.01, 6.05, 7.38], [-5.86, 8.28, 8.6], [-3.9, 6.93, 8.59], [-7.81, 5.53, 10.52], [1.96, 4.15, 10.52], [-5.86, 8.3, 12.48], [0.0, 1.38, 12.47], [0.0, 0.0, 14.43], [1.96, 4.15, 14.43], [1.96, 2.77, 16.38], [0.0, 1.38, 16.38], [-0.0, 5.53, 18.34], [1.96, 4.15, 18.34], [-5.87, 8.3, 20.3], [-0.0, 1.38, 20.3], [0.0, 0.0, 22.25], [1.96, 4.15, 22.25], [-5.87, 8.3, 24.21], [-0.0, 1.38, 24.21], [-3.91, 11.04, 26.12], [1.96, 4.16, 26.13], [-5.84, 8.21, 27.98], [-0.04, 1.47, 27.96], [-0.12, 0.13, 29.86], [2.18, 3.93, 29.96], [1.96, 3.64, 7.35], [-3.9, 6.05, 7.38], [-1.95, 2.75, 8.6], [0.01, 1.4, 8.59], [0.01, 5.53, 10.52], [-1.95, 4.15, 10.52], [-1.95, 2.77, 12.48], [0.0, 6.91, 12.47], [-0.0, 5.53, 14.43], [-1.96, 4.15, 14.43], [-1.96, 2.77, 16.38], [-0.0, 6.91, 16.38], [-3.91, 5.53, 18.34], [-1.96, 4.15, 18.34], [-1.96, 2.77, 20.3], [0.0, 6.91, 20.3], [-0.0, 5.53, 22.25], [-1.96, 4.15, 22.25], [-1.96, 2.77, 24.21], [0.0, 6.91, 24.21], [0.04, 5.58, 26.21], [-1.93, 4.2, 26.16], [-1.9, 2.97, 28.18], [0.08, 7.05, 28.16], [0.39, 6.39, 30.47], [-1.61, 3.76, 30.59], [-1.95, 3.64, 7.35], [0.01, 0.52, 7.38], [-5.21, 4.3, 43.05], [-5.54, 6.6, 42.35], [-4.24, 5.68, 41.36], [-6.52, 5.22, 40.63], [-4.24, 5.68, 38.81], [-4.56, 7.98, 38.08], [-5.22, 4.3, 37.04], [-5.54, 6.6, 36.32], [-5.21, 4.29, 34.49], [-5.53, 6.61, 33.77], [-4.23, 5.69, 32.82], [-4.58, 8.0, 31.98], [-3.26, 7.06, 43.05], [-3.59, 9.37, 42.35], [-2.28, 8.44, 41.36], [-4.56, 7.98, 40.63], [-2.28, 8.44, 38.81], [-6.52, 5.22, 38.08], [-3.26, 7.06, 37.04], [-3.58, 9.37, 36.32], [-3.25, 7.07, 34.48], [-3.58, 9.37, 33.76], [-2.29, 8.45, 32.8], [-6.5, 5.25, 31.99], [0.0, 0.61, 43.05], [-0.33, 2.91, 42.35], [0.98, 1.99, 41.36], [-1.3, 1.53, 40.63], [0.98, 1.99, 38.81], [0.65, 4.3, 38.08], [-0.0, 0.61, 37.04], [-0.33, 2.91, 36.32], [-0.0, 0.61, 34.52], [-0.33, 2.9, 33.78], [0.98, 1.99, 32.82], [0.63, 4.24, 31.99], [1.96, 3.38, 43.05], [1.63, 5.68, 42.35], [2.93, 4.76, 41.36], [0.65, 4.3, 40.63], [2.93, 4.76, 38.81], [-1.3, 1.53, 38.08], [1.95, 3.37, 37.04], [1.63, 5.68, 36.32], [1.96, 3.38, 34.52], [1.62, 5.67, 33.74], [2.93, 4.76, 32.84], [-1.29, 1.52, 31.98], [-2.61, 2.45, 43.05], [-2.93, 4.76, 42.35], [-1.63, 3.84, 41.36], [-3.91, 3.37, 40.63], [-1.63, 3.84, 38.81], [-1.96, 6.14, 38.08], [-2.61, 2.45, 37.04], [-2.93, 4.76, 36.32], [-2.61, 2.45, 34.48], [-2.94, 4.76, 33.73], [-1.64, 3.83, 32.81], [-1.97, 6.13, 31.94], [-0.65, 5.22, 43.05], [-0.98, 7.52, 42.35], [0.32, 6.6, 41.36], [-1.96, 6.14, 40.63], [0.32, 6.6, 38.81], [-3.91, 3.37, 38.08], [-0.65, 5.22, 37.04], [-0.98, 7.52, 36.31], [-0.66, 5.22, 34.49], [-0.98, 7.52, 33.72], [0.33, 6.6, 32.79], [-3.9, 3.4, 31.94]], "relaxed_positions_A": [[-1.95, 8.28, 8.6], [0.01, 6.93, 8.59], [-3.9, 5.53, 10.52], [-5.86, 4.15, 10.52], [-1.95, 8.3, 12.48], [-3.91, 6.91, 12.47], [-3.91, 5.53, 14.43], [-1.96, 9.68, 14.43], [-1.96, 8.3, 16.38], [-3.91, 6.91, 16.38], [-3.91, 11.06, 18.34], [-1.96, 9.68, 18.34], [-1.96, 8.3, 20.3], [-3.91, 6.91, 20.3], [-3.91, 5.53, 22.25], [-1.96, 9.68, 22.25], [-1.96, 8.3, 24.21], [-3.91, 6.91, 24.21], [-3.95, 5.45, 26.11], [-2.0, 9.62, 26.22], [-2.04, 8.16, 28.19], [-3.96, 6.7, 28.1], [-4.36, 5.82, 30.38], [-2.35, 8.53, 30.58], [-1.95, 9.17, 7.35], [0.01, 6.05, 7.38], [-5.86, 8.28, 8.6], [-3.9, 6.93, 8.59], [-7.81, 5.53, 10.52], [1.96, 4.15, 10.52], [-5.86, 8.3, 12.48], [0.0, 1.38, 12.47], [0.0, 0.0, 14.43], [1.96, 4.15, 14.43], [1.96, 2.77, 16.38], [0.0, 1.38, 16.38], [0.0, 5.53, 18.34], [1.96, 4.15, 18.34], [-5.87, 8.3, 20.3], [0.0, 1.38, 20.3], [0.0, 0.0, 22.25], [1.96, 4.15, 22.25], [-5.87, 8.3, 24.21], [0.0, 1.38, 24.21], [-3.91, 11.05, 26.13], [1.97, 4.16, 26.13], [-5.83, 8.22, 27.99], [-0.04, 1.48, 27.98], [-0.19, 0.19, 29.92], [2.26, 3.89, 30.0], [1.96, 3.64, 7.35], [-3.9, 6.05, 7.38], [-1.95, 2.75, 8.6], [0.01, 1.4, 8.59], [0.01, 5.53, 10.52], [-1.95, 4.15, 10.52], [-1.95, 2.77, 12.48], [0.0, 6.91, 12.47], [0.0, 5.53, 14.43], [-1.96, 4.15, 14.43], [-1.96, 2.77, 16.38], [0.0, 6.91, 16.38], [-3.91, 5.53, 18.34], [-1.96, 4.15, 18.34], [-1.96, 2.77, 20.3], [0.0, 6.91, 20.3], [0.0, 5.53, 22.25], [-1.96, 4.15, 22.25], [-1.96, 2.77, 24.21], [0.0, 6.91, 24.21], [0.04, 5.58, 26.2], [-1.92, 4.21, 26.13], [-1.91, 3.0, 28.16], [0.09, 7.05, 28.13], [0.44, 6.38, 30.42], [-1.59, 3.74, 30.54], [-1.95, 3.64, 7.35], [0.01, 0.52, 7.38], [-5.22, 4.29, 43.11], [-5.54, 6.6, 42.41], [-4.24, 5.68, 41.42], [-6.52, 5.22, 40.69], [-4.24, 5.68, 38.86], [-4.57, 7.98, 38.14], [-5.22, 4.29, 37.1], [-5.54, 6.6, 36.37], [-5.21, 4.28, 34.53], [-5.54, 6.6, 33.8], [-4.23, 5.68, 32.87], [-4.55, 7.98, 32.02], [-3.26, 7.06, 43.11], [-3.59, 9.36, 42.41], [-2.28, 8.44, 41.42], [-4.56, 7.98, 40.69], [-2.28, 8.44, 38.86], [-6.52, 5.22, 38.14], [-3.26, 7.06, 37.1], [-3.58, 9.36, 36.37], [-3.25, 7.06, 34.53], [-3.59, 9.38, 33.77], [-2.29, 8.45, 32.83], [-6.47, 5.23, 32.0], [-0.0, 0.61, 43.11], [-0.33, 2.91, 42.41], [0.98, 1.99, 41.42], [-1.31, 1.53, 40.69], [0.97, 1.99, 38.86], [0.65, 4.29, 38.14], [-0.0, 0.61, 37.1], [-0.33, 2.91, 36.37], [0.0, 0.61, 34.55], [-0.33, 2.9, 33.81], [0.97, 2.0, 32.85], [0.6, 4.25, 32.0], [1.95, 3.37, 43.11], [1.63, 5.68, 42.41], [2.93, 4.75, 41.42], [0.65, 4.29, 40.69], [2.93, 4.76, 38.86], [-1.31, 1.53, 38.14], [1.95, 3.37, 37.1], [1.63, 5.68, 36.37], [1.95, 3.37, 34.55], [1.63, 5.66, 33.76], [2.94, 4.75, 32.86], [-1.31, 1.56, 32.02], [-2.61, 2.45, 43.11], [-2.94, 4.75, 42.41], [-1.63, 3.83, 41.42], [-3.91, 3.37, 40.69], [-1.63, 3.83, 38.86], [-1.96, 6.14, 38.14], [-2.61, 2.45, 37.1], [-2.94, 4.75, 36.38], [-2.62, 2.45, 34.53], [-2.94, 4.75, 33.77], [-1.64, 3.83, 32.85], [-1.97, 6.13, 31.96], [-0.65, 5.22, 43.11], [-0.98, 7.52, 42.41], [0.32, 6.6, 41.42], [-1.96, 6.14, 40.69], [0.32, 6.6, 38.86], [-3.91, 3.37, 38.14], [-0.65, 5.21, 37.1], [-0.98, 7.52, 36.37], [-0.66, 5.22, 34.53], [-0.98, 7.52, 33.75], [0.32, 6.6, 32.85], [-3.91, 3.39, 31.95]], "largest_force_eV_per_A": 0.076}, "notes_on_the_results": {"known_limit": "The crystals have begun to react or mix, which the values include, where atoms have lost at least half of their shortest bonds to their own crystal and are bonded to the other: 2 Ge of SiGe (from Si to Nb), 1 Si of SiGe (from Ge to B) and 1 Si of SiGe (from Ge to Nb). Against measurements of liquid metals on crystals with a gap, this method's works of separation did worse than predicting no change. They are those of ideal, clean faces, and can be many times the measured ones, above all on diamond, SiC and nitrides. Our DFT code often warns that a k-mesh, which is shifted off Γ, lacks the crystal's symmetry. For 107 bulk crystals with that warning, the HSE06 gaps were within 0.1 eV of VASP's. Its effect on the slabs is untested. A slab of diamond, Si, Ge or a Si–Ge alloy has its far face, away from the interface, capped with hydrogen, which the counts of atoms include.", "warnings": ["Alone, the slab of SiGe has states deep in its gap, as a face that isn't fully reconstructed does. Its bare levels, the dipole and the work may therefore be far from a real surface's.", "The Fermi level has reached r²SCAN's own valence band, whose carriers hold it back, so the barriers are less sure. The edges are read just behind the relaxed atoms.", "The interface has rearranged, moving an atom of Si in SiGe by 1.3 Å. The work includes that, and another search could end elsewhere."]}, "run_times": ["structure search with the learned potential PET-MAD and D3 (150 atoms): 234 s on 16 vCPUs (Intel Xeon).", "r²SCAN+rVV10 potentials and edges of a bulk crystal in our DFT code (2 atoms): 3 s on 16 vCPUs (AMD EPYC).", "HSE06 band edges of a bulk crystal in our DFT code (2 atoms): 4 s on 16 vCPUs (AMD EPYC).", "r²SCAN+rVV10 relaxation of a slab in our DFT code, 2 runs (78 to 150 atoms): 89 to 301 s each on 16 vCPUs (AMD EPYC).", "r²SCAN+rVV10 single point of a slab in our DFT code (150 atoms): 216 s on 60 vCPUs (AMD EPYC).", "r²SCAN+rVV10 single point of a slab in our DFT code (78 atoms): 75 s on 16 vCPUs (AMD EPYC).", "r²SCAN+rVV10 relaxation of a slab in our DFT code (72 atoms): 170 s on 16 vCPUs (AMD EPYC).", "r²SCAN+rVV10 single point of a slab in our DFT code (72 atoms): 129 s on 16 vCPUs (AMD EPYC)."]}